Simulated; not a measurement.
{"property": "segregation of a dopant, solute or vacancy to a planar fault", "host": "GaAs", "host_structure": "zinc-blende", "fault": "extrinsic stacking fault on (1 1 1)", "guest": "Be on a site of Ga, at a charge of −1", "series": ["Guests on sites of Ga at the extrinsic stacking fault on (1 1 1) in zinc-blende GaAs"], "definition": "A segregation energy is that of the cell with the guest at a site, less that with it at the reference, 11.1 Å from the fault's middle. A negative one means that the fault binds the guest. The cell has a uniform background of opposite charge, and no free carriers. The record is for this charge alone, which needn't be the stable one. The fault is polar: in r²SCAN an electron's potential energy steps by +0.003 eV across it, as the height rises towards the cation face. So a negative guest lies 0.003 eV higher anywhere above the fault, until free carriers screen the step. Its energies are shifted to count from the crystal on the other side, with the repeated cell's own field taken out. Every method takes r²SCAN's step, so they agree more than they otherwise would. ", "method": "r²SCAN in VASP 6.6.1, with plane waves and PAW, in a fixed periodic cell of 168 sites, in which the faults lie 23 Å apart and the guest 13.9 Å from its images. The learned potential PET-MAD, which knows no charge, relaxed 24 starts, with the guest or its neighbours pushed off each site. r²SCAN relaxed every atom, from each ideal site, shaken and without symmetry. It took the PAW files As, Ga and Be, and our own optimiser moved the atoms. Any Bader charges are critic2's, on VASP's grid, and any moments are within the PAW spheres. The plane waves had a cutoff of 350 eV, with Gaussian smearing of 0.01 eV, and energies are taken to zero width. The k-mesh was 2×2×1, shifted off Γ. Each final structure was run with and without spin, unless it had closed shells and a gap of over 0.4 eV, and the lower state kept. HSE06 and PBEsol repeated the main sites as single points on r²SCAN's structures, at 350 and 350 eV. The structures were scaled by 1.002 for PBEsol, which brings the pure host to that functional's own volume. HSE06 began from r²SCAN's spin, at the one k-point (¼, ¼, ¼) and with a coarser grid for the orbitals, and its energies add r²SCAN's change from those to its own mesh and grid. There is no spin–orbit coupling, and no vibration or temperature. Neighbours are listed out to 3.00 Å, or to 1.22 times the nearest one's distance if that is more. The clean fault's and the perfect crystal's values are from smaller cells, with their own meshes and cutoffs. VASP's warning BRMIX is harmless where it comes from starting a charged cell with neutral atoms' densities.", "known_errors": "No segregation energy has been checked against a measurement. Wider or longer cells moved ten guests' energies by 0.003 eV (3%) on average, and at most by 0.019. A search with about three times the starts, and harder shakes, changed one of 32 cases drawn at random by over 0.01 eV: an interstitial H, by 0.08. None of those guests had a lone pair. Any checks and tests that are quoted were made in another program, our DFT code, on like cells. On 33 cases in semiconductors, the two programs' segregation energies differed on average by 0.005 eV (2%) in r²SCAN and 0.004 (2%) in HSE06, and at most by 0.04 of 1.5 eV.", "segregation_energy_on_the_site_nearest_the_fault's_middle_eV": {"r2SCAN": 0.017, "HSE06": 0.014, "PBEsol": 0.013}, "agreement": "The methods agree on the sign. They span 0.004, or 27% of their mean size.", "sites": [{"height_ang": -1.23, "segregation_energy_eV": {"r2SCAN": 0.017, "HSE06": 0.014, "PBEsol": 0.013}, "r2SCAN": {"without_the_guest": {"stacking": "cubic", "neighbours_ang": "4 As at 2.456"}, "neighbours_ang": "4 As at 2.295", "move_off_the_site_ang": 0.0, "bader_charge_e": 1.5, "gap_on_a_mesh_that_misses_the_band_edges_eV": 1.66}}, {"height_ang": 2.05, "segregation_energy_eV": {"r2SCAN": 0.034, "HSE06": 0.033, "PBEsol": 0.036}, "r2SCAN": {"without_the_guest": {"stacking": "hexagonal", "neighbours_ang": "3 As at 2.458, 1 As at 2.470"}, "neighbours_ang": "3 As at 2.296, 1 As at 2.317", "move_off_the_site_ang": 0.01, "bader_charge_e": 1.5, "gap_on_a_mesh_that_misses_the_band_edges_eV": 1.66}}, {"height_ang": -4.52, "segregation_energy_eV": {"r2SCAN": 0.031}, "r2SCAN": {"without_the_guest": {"stacking": "hexagonal", "neighbours_ang": "3 As at 2.458, 1 As at 2.469"}, "neighbours_ang": "3 As at 2.296, 1 As at 2.317", "move_off_the_site_ang": 0.0, "bader_charge_e": 1.5, "gap_on_a_mesh_that_misses_the_band_edges_eV": 1.68}}, {"height_ang": 5.34, "segregation_energy_eV": {"r2SCAN": 0.019}, "r2SCAN": {"without_the_guest": {"stacking": "cubic", "neighbours_ang": "4 As at 2.457"}, "neighbours_ang": "4 As at 2.295", "move_off_the_site_ang": 0.0, "bader_charge_e": 1.5, "gap_on_a_mesh_that_misses_the_band_edges_eV": 1.69}}, {"height_ang": 8.61, "segregation_energy_eV": {"r2SCAN": 0.003}, "r2SCAN": {"without_the_guest": {"stacking": "cubic", "neighbours_ang": "4 As at 2.456"}, "neighbours_ang": "4 As at 2.295", "move_off_the_site_ang": 0.0, "bader_charge_e": 1.5, "gap_on_a_mesh_that_misses_the_band_edges_eV": 1.72}}, {"height_ang": -11.07, "role": "the reference", "stands_at_eV": 0.0, "r2SCAN": {"without_the_guest": {"stacking": "cubic", "neighbours_ang": "4 As at 2.456"}, "neighbours_ang": "4 As at 2.295", "move_off_the_site_ang": 0.0, "bader_charge_e": 1.5, "gap_on_a_mesh_that_misses_the_band_edges_eV": 1.74}}], "clean_fault_r2SCAN": {"energy_mJ_per_m2": 49.5, "expansion_along_the_normal_ang": 0.04, "volume_for_each_site_ang3": 22.85}, "perfect_crystal_r2SCAN": {"space_group": "F-43m (216)", "unstrained_cell_to_which_the_indices_refer": {"a_ang": 5.672, "b_ang": 5.672, "c_ang": 5.672, "alpha": 90.0, "beta": 90.0, "gamma": 90.0}, "bulk_modulus_at_fixed_shape_and_sites_GPa": 74, "unstrained_gap_on_its_own_denser_mesh_eV": 0.98}, "structures_r2SCAN": {"about": "The atoms are those nearest the guest, in Å from it, with z along the fault's normal.", "cell_ang": [[12.032, -6.947, 0.0], [0.0, 13.893, 0.0], [0.0, 0.0, 22.962]], "at_a_height_of_-1.23_ang": ["Be 0.000 0.000 0.000", "As -0.001 0.002 2.294", "As 1.874 -1.080 -0.766", "As -1.876 -1.081 -0.766", "As 0.000 2.166 -0.766", "Ga -0.001 -2.257 3.239", "Ga 1.955 1.131 3.239", "Ga -1.957 1.131 3.239", "Ga 1.996 -3.410 -0.019", "Ga 3.952 -0.022 -0.019", "Ga -1.998 -3.411 -0.019", "Ga 1.955 3.437 -0.019", "Ga -3.954 -0.022 -0.019", "Ga -1.956 3.437 -0.019", "Ga 1.989 -1.146 -3.223", "Ga -1.991 -1.147 -3.222", "Ga 0.000 2.299 -3.222", "As -0.002 0.002 -4.110"], "at_the_reference": ["Be 0.000 0.000 0.000", "As 1.874 1.083 -0.760", "As -0.001 -2.165 -0.761", "As -1.875 1.083 -0.760", "As -0.001 0.001 2.296", "Ga 1.994 1.152 -3.203", "Ga -0.001 -2.302 -3.203", "Ga -1.996 1.152 -3.203", "Ga 1.955 -1.129 3.238", "Ga -1.957 -1.129 3.237", "Ga -0.001 2.260 3.237", "Ga 3.952 0.023 -0.016", "Ga -1.958 -3.434 -0.016", "Ga 1.956 -3.435 -0.016", "Ga 1.996 3.413 -0.016", "Ga -3.954 0.023 -0.017", "Ga -1.997 3.413 -0.016"]}, "run_times": ["r²SCAN relaxation of the perfect crystal, in VASP (2 atoms): 119 s on 16 vCPUs (AMD EPYC).", "r²SCAN relaxation of a fault, with single points of it and of the perfect crystal, in VASP, 2 runs (14 to 32 atoms): 444 to 1,032 s each on 32 vCPUs (AMD EPYC).", "a search of a guest's sites and forms on the learned potential PET-MAD (168 atoms): 62 s on 16 vCPUs (Intel Xeon).", "r²SCAN runs of the wide cell without a guest, in VASP, 2 runs (168 atoms): 412 to 2,397 s each on 32 vCPUs (AMD EPYC).", "r²SCAN relaxation and single point of a guest at one site, in VASP, 6 runs (168 atoms): 1,426 to 3,074 s each on 32 vCPUs (AMD EPYC).", "HSE06 single points on r²SCAN's structures, in VASP, 3 runs (168 atoms): 1,506 to 1,808 s each on 32 vCPUs (AMD EPYC, Intel Xeon).", "PBEsol search for the perfect crystal's volume, in VASP (2 atoms): 22 s on 16 vCPUs (Intel Xeon).", "PBEsol single points on r²SCAN's structures, in VASP, 3 runs (168 atoms): 168 to 177 s each on 32 vCPUs (AMD EPYC)."]}